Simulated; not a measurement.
{"series": "added HF (7/3 for each (1×1) cell), on bare (-111) faces of the class: oxide", "what_changes": "the material, and with it the slab's cell and thickness", "about": "These values are gathered from the members' own records, and the series may have further members that aren't given here. A pair of members is compared in the methods that have both. The methods disagree on it if two put it in opposite orders, each by more than any stated margin, and it's otherwise too close to tell if one is within that margin. Signs are counted likewise. A percentage is null where the mean size is within the margin. Agreement between methods doesn't show that they're right.", "quantities": [{"quantity": "the mean energy of HF(g) → HF(surface, split or whole), in eV", "methods_and_checks": ["r²SCAN+rVV10, on the lowest structures that a search on learned potentials and DFT's relaxations found. A mean or a change counts from the starting surface. RPBE, rev-vdW-DF2 and HSE06 are single points on the r²SCAN+rVV10 structures and lattice, and of those only rev-vdW-DF2 has dispersion. The cell keeps the untreated lattice, so a modified layer can be strained. Energies have no zero-point, thermal or spin–orbit terms, and none is a barrier. These values haven't been checked against measurements."], "members": [{"member": "bare monoclinic HfO₂(-111), at 5.3 per nm²", "note": "Back bonds broken in the cell: 6. Added atoms that lie beneath a neighbour, other than H on N, O or a halogen: 0. Still whole: 0 of the 7 HF. New bonds among the surface's own atoms: 3 Hf–O. Formed, and still on the surface: 3 H₂O (3 bonded to an atom of the surface).", "r²SCAN+rVV10": -1.97, "RPBE": -1.29, "rev-vdW-DF2": -1.73, "HSE06": -1.68}, {"member": "bare monoclinic ZrO₂(-111), at 5.3 per nm²", "note": "Back bonds broken in the cell: 6. Added atoms that lie beneath a neighbour, other than H on N, O or a halogen: 0. Still whole: 0 of the 7 HF. New bonds among the surface's own atoms: 3 Zr–O. Formed, and still on the surface: 3 H₂O (3 bonded to an atom of the surface).", "r²SCAN+rVV10": -1.91, "RPBE": -1.26, "rev-vdW-DF2": -1.7, "HSE06": -1.64}], "agreement": {"margin": 0.03, "all methods": {"on_each_member's_sign": {"agree": 2, "disagree": 0}, "on_each_pair's_order": {"agree": 0, "disagree": 0, "too_close_to_tell": 1}}, "RPBE against r²SCAN+rVV10": {"on_each_member's_sign": {"agree": 2, "disagree": 0}, "on_each_pair's_order": {"agree": 0, "disagree": 0, "too_close_to_tell": 1}, "mean_difference": 0.665, "mean_absolute_difference_as_percent_of_the_mean_size": 34.3, "mean_absolute_difference_in_changes_between_members_as_percent_of_their_mean_size": 50.0}, "rev-vdW-DF2 against r²SCAN+rVV10": {"on_each_member's_sign": {"agree": 2, "disagree": 0}, "on_each_pair's_order": {"agree": 0, "disagree": 0, "too_close_to_tell": 1}, "mean_difference": 0.225, "mean_absolute_difference_as_percent_of_the_mean_size": 11.6, "mean_absolute_difference_in_changes_between_members_as_percent_of_their_mean_size": 50.0}, "HSE06 against r²SCAN+rVV10": {"on_each_member's_sign": {"agree": 2, "disagree": 0}, "on_each_pair's_order": {"agree": 1, "disagree": 0}, "mean_difference": 0.28, "mean_absolute_difference_as_percent_of_the_mean_size": 14.4, "mean_absolute_difference_in_changes_between_members_as_percent_of_their_mean_size": 33.3}}}, {"quantity": "the rise of the vacuum level over the slab's inside, in eV", "methods_and_checks": ["r²SCAN+rVV10, on the lowest structures that a search on learned potentials and DFT's relaxations found. A mean or a change counts from the starting surface. RPBE, rev-vdW-DF2 and HSE06 are single points on the r²SCAN+rVV10 structures and lattice, and of those only rev-vdW-DF2 has dispersion. The cell keeps the untreated lattice, so a modified layer can be strained. Energies have no zero-point, thermal or spin–orbit terms, and none is a barrier. These values haven't been checked against measurements. A rebuilt layer's shift of levels depends on the structure that its search ended in, which all the methods share. In 76 such layers a second search moved it by a mean 22% (0.24 eV) in r²SCAN+rVV10, and by up to 2 eV, with a change of sign. It moved 78 plain overlayers' shifts by a mean 4%, and seven of those by 0.05 to 0.5 eV."], "members": [{"member": "bare monoclinic HfO₂(-111), at 5.3 per nm²", "r²SCAN+rVV10": 0.06, "RPBE": 0.09, "rev-vdW-DF2": 0.02, "HSE06": 0.12}, {"member": "bare monoclinic ZrO₂(-111), at 5.3 per nm²", "r²SCAN+rVV10": 0.2, "RPBE": 0.23, "rev-vdW-DF2": 0.16, "HSE06": 0.26}], "agreement": {"margin": 0.03, "all methods": {"on_each_member's_sign": {"agree": 1, "disagree": 0, "too_close_to_tell": 1}, "on_each_pair's_order": {"agree": 1, "disagree": 0}}, "RPBE against r²SCAN+rVV10": {"on_each_member's_sign": {"agree": 2, "disagree": 0}, "on_each_pair's_order": {"agree": 1, "disagree": 0}, "mean_difference": 0.03, "mean_absolute_difference_as_percent_of_the_mean_size": 23.1, "mean_absolute_difference_in_changes_between_members_as_percent_of_their_mean_size": 0.0}, "rev-vdW-DF2 against r²SCAN+rVV10": {"on_each_member's_sign": {"agree": 1, "disagree": 0, "too_close_to_tell": 1}, "on_each_pair's_order": {"agree": 1, "disagree": 0}, "mean_difference": -0.04, "mean_absolute_difference_as_percent_of_the_mean_size": 30.8, "mean_absolute_difference_in_changes_between_members_as_percent_of_their_mean_size": 0.0}, "HSE06 against r²SCAN+rVV10": {"on_each_member's_sign": {"agree": 2, "disagree": 0}, "on_each_pair's_order": {"agree": 1, "disagree": 0}, "mean_difference": 0.06, "mean_absolute_difference_as_percent_of_the_mean_size": 46.2, "mean_absolute_difference_in_changes_between_members_as_percent_of_their_mean_size": 0.0}}}]}